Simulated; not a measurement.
{"formula": "HfRhIn", "space_group": "P-62m", "property": "plasma frequency and Fermi velocity", "method": {"name": "r²SCAN", "program": "The DFT code and BoltzTraP2 26.3.1", "known_error": "In our tests on 28 metals, its plasma frequencies missed the measured ones by 13% in the median and were mostly too high, most of all in the magnets Fe and FeSn, at 1.7 and 2.6 times the measured."}, "notes": ["BoltzTraP2 interpolated the bands from 693 irreducible k-points. The sums over the Fermi surface are at 300 K, without spin–orbit coupling. The plasma frequency is Drude's, unscreened. All electrons are taken to have one mean free path λ, which isn't calculated. Correlations that make electrons heavier are left out.", "These are the figures of the magnetic order that is given, and can change much with that order."], "caution": "The crystal's structure or ground state is in some doubt; see the notes after the results.", "structure": {"cell": {"a": 7.636, "c": 3.28}, "sites": [["Hf", "3f", 0.3903, 0, 0], ["Rh", "1a", 0, 0, 0], ["Rh", "2d", "1/3", "2/3", 0.5], ["In", "3g", 0.7218, 0, 0.5]], "relaxed_in": "r²SCAN", "starting_structure": "a guess, made by putting other elements into a known structure and scaling its cell"}, "values": {"plasma_frequency_eV": 2.1, "rms_fermi_velocity_1e5_m_per_s": 2.7, "resistivity_times_mean_free_path_1e-16_ohm_m2": 32.8, "lowest_plasma_frequency_eV": 1.8, "highest_plasma_frequency_eV": 2.6, "resistivity_times_mean_free_path_along_best_axis_1e-16_ohm_m2": 21.4, "resistivity_times_mean_free_path_along_worst_axis_1e-16_ohm_m2": 44.7, "spin_polarisation_of_current_percent": 29}, "ground_state": {"method": "r²SCAN", "program": "dft", "energy_above_hull_meV_per_atom": 46, "magnetic_order": "ferromagnetic", "kind_of_order_is_decided_in_this_method": false}, "notes_on_the_results": {"notes": ["The plasma frequency is 1.80 eV in the ab plane and 2.60 along c, with a root mean square of 2.10.", "The resistivity times λ is 44.7 × 10⁻¹⁶ Ω m² in the ab plane and 21.4 along c, with a harmonic mean of 32.8.", "The mean plasma frequency is 1.68 eV for the majority spin and 1.26 eV for the minority spin, which add in squares. In these sums the two spins have 0.23 and 0.20 states per eV and atom, with root-mean-square velocities of 2.95 and 2.37 × 10⁵ m/s. With one relaxation time, the current's spin polarisation is 29%, in favour of the majority spin.", "The remaining notes are on the crystal's structure and ground state.", "The crystal's relaxation moved far from the starting structure.", "The magnetic order is undecided, since the lowest states are too close to rank with confidence. DFT often gives a metal weak moments that the real one lacks, so this one's may not be real."]}, "run_times": {"this_property": ["r²SCAN single point with band energies, 7 runs (9 atoms, 720 k-points, spin-polarised): from 27 s (bands at 132 k-points) to 80 s (bands at 320 k-points) on 16 vCPUs, summing to 5.8 min.", "BoltzTraP2, band interpolation and Boltzmann transport, 4 runs (9 atoms, 14 bands): from 6 s (56 irreducible k-points) to 12 s (693 irreducible k-points) on 4 vCPUs (AMD EPYC), summing to 30 s.", "Together these used 95 vCPU-minutes."]}}